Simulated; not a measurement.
{"formula": "Gd7O12", "space_group": "R-3", "property": "band gap", "method": {"name": "HSE06, without phonons or spin–orbit coupling", "program": "dft", "known_error": "In our tests HSE06 and r²SCAN disagreed on which magnets are half-metals, as on Co₂MnSi and Co₂FeSi, and we have no test of one spin's gap against measurement."}, "notes": ["HSE06 exaggerates a metal's splitting of the spins, and can make a half-metal of one that really has no such gap, or no moments.", "The calculation keeps the crystal's symmetry, so it could miss a gap that needs orbitals or charges to order, or atoms to pair.", "The remaining notes are on the crystal's structure and ground state.", "Without a U, r²SCAN can turn an insulating oxide or halide with moments into a metal.", "r²SCAN can choose the wrong magnetic order in a metal."], "structure": {"cell": {"a": 10.128, "c": 9.418}, "sites": [["Gd", "3a", 0, 0, 0], ["Gd", "18f", 0.0475, 0.2581, 0.6507], ["O", "18f", 0.0373, 0.2206, 0.3987], ["O", "18f", 0.0457, 0.2161, 0.8921]], "relaxed_in": "r²SCAN", "starting_structure": "a guess, made by putting other elements into another crystal's structure, and relaxing or resizing it with learned potentials"}, "values": {"band_gap_eV": 0.0, "gap_of_one_spin_eV": 6.45}, "ground_state": {"method": "r²SCAN", "program": "dft", "energy_above_hull_meV_per_atom": 99, "band_gap_eV": 0.0, "magnetic_order": "ferromagnetic"}, "notes_on_the_results": {"notes": ["It is a half-metal in HSE06: the minority spin has a gap of 6.45 eV, with the Fermi level about 1.3 eV above the gap's lower edge.", "In r²SCAN it is a half-metal too."]}, "run_times": {"this_property": ["HSE06 single point with band energies (19 atoms, 4×4×4 k-mesh, bands at 7 k-points, spin-polarised): 9.5 min on 16 vCPUs (AMD EPYC).", "HSE06 single point with band energies (19 atoms, 4×4×4 k-mesh, bands at 7 k-points, spin-polarised): 6.6 min on 32 vCPUs (AMD EPYC).", "PBEsol+U single point, 2 runs (19 atoms, 3×3×3 k-mesh, spin-polarised): 8 to 12 s each on 4 vCPUs (AMD EPYC).", "PBEsol+U search for the lowest filling of the orbitals (19 atoms, 3×3×3 k-mesh, spin-polarised, light settings): 56 s on 4 vCPUs (AMD EPYC).", "Together these used 6.1 vCPU-hours."]}}